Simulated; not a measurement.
{"material": "amorphous Ge₂₂Si₁₁Te₆₇", "family": "chalcogenide glasses", "design": {"Ge": 22, "As": 0, "Sb": 0, "Si": 11, "Ga": 0, "chalcogens": {"Te": 100}}, "nominal_atomic_percent": {"Ge": 22, "Si": 11, "Te": 67.0}, "method": "One small cell of this glass, which a learned potential quenched from the melt. r²SCAN-D3 in the DFT code relaxed the atoms without spin, in a cell whose volume the potential had set, and HSE06 was run on the result. A gap lies between a cell's highest filled and lowest empty levels at Γ. The gap without tail states leaves about four orbitals per hundred atoms out of each band. The formation energy is from the elements' crystals, with no correction. The quench is many orders of magnitude faster than any real melt's, and the glass has no hydrogen or pores, so a deposited film may be denser or lighter. This composition may crystallise or unmix when it is really melted. In tests r²SCAN-D3 lowered the potential's resting cells by 20 to 75 meV/atom, so the potential's structures are approximate.", "check_against_measurements": "None of these values has been checked against measurements.", "atoms_in_the_cell": {"Ge": 18, "Si": 9, "Te": 54}, "shows_crystalline_order": false, "formation_energy_ev_per_atom": 0.05, "r2scan_gap_ev": 0.605, "r2scan_gap_without_tail_states_ev": 1.042, "hse06_gap_ev": 0.917, "hse06_gap_without_tail_states_ev": 1.399, "relaxation": {"converged": true, "steps": 35, "energy_change_ev": -3.05, "largest_force_left_ev_per_angstrom": 0.056}, "structure_from_the_learned_potential": {"cubic_cell_side_angstrom": 14.139, "positions_angstrom": {"Ge": [[8.043, 9.041, 6.942], [11.406, 10.346, 4.65], [10.763, 6.848, 11.64], [9.949, 9.286, 1.361], [8.997, 0.264, 8.977], [11.785, 11.012, 10.731], [2.6, 4.198, 9.108], [5.796, 11.506, 3.493], [6.176, 11.397, 8.067], [12.085, 1.104, 1.328], [11.573, 3.792, 12.906], [8.649, 6.551, 4.039], [6.21, 4.791, 6.027], [7.754, 12.272, 11.613], [11.752, 8.983, 12.599], [6.423, 0.328, 2.006], [2.866, 12.676, 8.284], [2.45, 8.467, 0.015]], "Si": [[2.651, 4.914, 4.782], [14.085, 11.303, 6.282], [10.441, 2.446, 5.803], [4.432, 6.223, 11.639], [7.071, 5.843, 9.693], [9.546, 3.226, 3.765], [1.233, 11.499, 11.995], [13.906, 3.93, 6.988], [10.712, 1.634, 12.14]], "Te": [[6.165, 7.458, 5.681], [11.864, 13.821, 13.252], [4.693, 13.828, 3.929], [2.582, 10.673, 1.457], [6.728, 12.003, 1.061], [6.849, 0.742, 10.478], [1.919, 1.006, 12.145], [0.588, 9.75, 8.214], [1.367, 6.583, 1.53], [12.275, 8.166, 0.995], [10.317, 8.147, 5.661], [7.085, 3.94, 3.631], [4.906, 7.832, 13.529], [12.129, 8.999, 8.991], [9.359, 11.805, 9.402], [8.522, 0.917, 6.465], [13.678, 13.907, 2.876], [3.454, 12.755, 11.743], [5.218, 1.806, 0.152], [0.429, 3.709, 4.546], [12.667, 5.172, 10.976], [3.807, 10.321, 7.388], [12.496, 1.059, 5.288], [7.651, 11.335, 5.404], [9.278, 9.889, 13.051], [2.428, 7.145, 5.901], [11.194, 1.446, 9.693], [5.243, 13.97, 7.872], [11.702, 12.141, 6.563], [6.378, 4.616, 11.798], [2.556, 1.372, 0.653], [1.306, 8.959, 11.795], [13.905, 12.6, 10.232], [2.259, 5.011, 11.766], [1.532, 13.219, 5.981], [11.386, 4.371, 7.152], [4.013, 3.325, 6.223], [0.265, 11.976, 0.16], [7.707, 4.053, 8.034], [4.894, 7.104, 9.283], [10.257, 11.521, 2.635], [13.93, 9.862, 4.221], [13.205, 3.421, 0.77], [3.649, 5.293, 2.48], [0.7, 2.308, 8.673], [7.794, 8.016, 2.024], [9.553, 1.239, 2.22], [9.039, 7.431, 9.677], [10.838, 5.196, 2.972], [4.182, 9.455, 3.519], [8.305, 1.515, 12.862], [9.614, 5.404, 13.495], [5.729, 10.718, 10.809], [0.804, 6.081, 7.998]]}}, "structure_relaxed_by_dft": {"cubic_cell_side_angstrom": 14.139, "positions_angstrom": {"Ge": [[8.877, 8.691, 6.96], [11.475, 10.248, 4.468], [10.409, 6.441, 11.638], [9.585, 9.238, 1.33], [9.263, 0.181, 8.975], [11.685, 10.533, 10.671], [2.802, 4.244, 9.159], [5.727, 11.989, 3.974], [5.891, 11.405, 7.685], [12.139, 1.453, 1.464], [11.826, 3.692, 12.915], [8.984, 6.245, 4.113], [6.527, 4.837, 6.185], [7.48, 12.224, 11.537], [10.976, 8.803, 12.414], [6.58, 0.508, 2.054], [2.805, 12.204, 8.454], [2.521, 8.841, 14.088]], "Si": [[2.643, 5.169, 4.55], [14.052, 11.346, 6.203], [10.543, 2.269, 5.606], [4.415, 6.307, 11.663], [6.988, 5.821, 9.711], [9.563, 2.974, 3.59], [0.994, 11.68, 12.136], [14.017, 3.678, 6.782], [10.874, 1.519, 12.201]], "Te": [[6.72, 7.402, 5.885], [11.758, 13.77, 13.627], [5.296, 0.397, 4.331], [2.947, 11.242, 0.904], [6.512, 12.026, 1.468], [6.992, 0.668, 10.333], [1.673, 1.181, 12.708], [0.566, 9.659, 8.023], [1.332, 7.067, 1.505], [12.057, 8.742, 0.646], [10.936, 7.815, 5.288], [7.177, 3.791, 3.843], [4.896, 8.068, 13.416], [12.253, 8.757, 8.81], [9.38, 11.667, 9.601], [8.672, 0.758, 6.468], [13.502, 13.986, 3.044], [2.972, 13.18, 11.491], [5.199, 2.066, 0.481], [0.842, 3.41, 4.448], [12.568, 5.206, 10.912], [3.901, 9.866, 6.892], [12.753, 1.085, 5.486], [7.655, 11.149, 5.717], [8.562, 9.605, 13.088], [1.61, 7.251, 5.536], [11.304, 1.549, 9.71], [4.986, 13.843, 7.819], [11.599, 11.915, 6.452], [6.554, 4.959, 12.032], [2.728, 1.014, 1.138], [1.152, 9.155, 11.865], [13.396, 12.484, 10.502], [2.176, 5.257, 11.759], [1.488, 13.272, 6.372], [11.481, 4.245, 6.91], [4.116, 3.832, 6.108], [0.303, 12.065, 0.432], [7.597, 3.812, 8.302], [4.794, 6.96, 9.211], [9.727, 11.352, 2.874], [14.047, 10.252, 3.896], [13.842, 3.283, 0.329], [3.544, 5.569, 2.224], [0.745, 2.37, 8.763], [7.877, 7.47, 2.054], [9.252, 1.091, 1.957], [8.9, 7.523, 9.608], [11.04, 4.82, 2.712], [3.59, 10.442, 4.158], [8.383, 1.689, 12.589], [9.974, 5.182, 14.095], [5.872, 10.526, 10.138], [0.906, 5.844, 7.83]]}}, "run_times": ["a learned potential's quench at 0.5 K/ps in LAMMPS, 4 melts to a run, 4 runs (400 atoms): 5,849 to 6,241 s each on 4 vCPUs (AMD EPYC).", "a learned potential's quench of 6 small cells in LAMMPS (81 atoms): 240 s on 4 vCPUs (AMD EPYC).", "r²SCAN-D3 relaxation, 6 runs (81 to 82 atoms): 158 to 759 s each on 16 vCPUs (AMD EPYC, Intel Xeon).", "r²SCAN-D3 single point, 6 runs (81 to 82 atoms): 9 to 37 s each on 16 vCPUs (AMD EPYC, Intel Xeon).", "HSE06 single point, 6 runs (81 to 82 atoms): 27 to 60 s each on 16 vCPUs (AMD EPYC, Intel Xeon)."]}